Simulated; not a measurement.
{"material": "P-4m2 InGaP₂(100) [zincblende (110)] on I-42d AgAlSe₂(101)", "family": "junctions of semiconductors and insulators", "design": {"substrate": "AgAlSe2", "film": "InGaP2", "fit": 1}, "method": "One abrupt interface between two stoichiometric slabs in vacuum, at 0 K, with the film strained to the substrate. Indices are on the axes of each space group's standard setting. Each crystal was relaxed beforehand in r²SCAN+rVV10 in VASP. The learned potential PET-MAD ranked its faces and endings, and with D3 chose the arrangement, and but for magnetic metals and some other magnets set the film's thinning and inner displacements and each slab's far face, which DFT holds as they are. r²SCAN+rVV10 in our DFT code (PAW, 480 eV, dipole correction) relaxed up to 6 Å on each side of the interface, and the same atoms of each slab alone, for up to three pairs of endings. The values are those of the pair with the highest work of separation less the cost of its two cuts, which is the potential's less what the bare slabs gain in DFT. Band edges are those of the unstrained bulk crystals in HSE06, plus any spin–orbit shift from r²SCAN in VASP, lined up by the atoms' potentials in each slab's middle, and followed to the interface along any field there.", "check_against_measurements": {"summary": "The valence offsets were compared with published measurements on 103 pairs, whatever face was measured, and the conduction offsets on 40, many of them derived from measured gaps. They were 0.91 and 0.93 eV off (root mean square). Half of the valence offsets were within 0.38 eV, but 19 missed by over 1 eV, and the worst by 3.9 eV. Sorted afterwards, those with a face that is said to be made neutral by a partly filled plane, or with a warning of a field, did no better than predicting no change, and those with a gap of over 6 eV were about 1.2 eV off. The work and the dipole are unchecked. About a fifth of the library was added after this comparison: most of its magnets, ordered alloys and semimetals, every crystal of over 24 atoms, and those with Pr, Nd or a noble gas.", "properties": {"valence offset": {"bar": "missed, with a mean error in a change of 0.92 eV, against a bar of 0.35 and 1.76 for predicting no change", "least_change_taken_as_resolved": "0.95 eV"}, "conduction offset": {"bar": "missed, with a mean error in a change of 0.70 eV, against a bar of 0.35 and 1.42 for predicting no change", "least_change_taken_as_resolved": "0.95 eV"}}}, "known_limit": "Our DFT code often warns that a k-mesh, which is shifted off Γ, lacks the crystal's symmetry. For 107 bulk crystals with that warning, the HSE06 gaps were within 0.1 eV of VASP's. Its effect on the slabs is untested.", "warnings": ["Under this face, InGaP₂'s ordered cell has planes with unlike shares of In and Ga, where a random alloy's are alike. So its bare levels and the values belong to this ordering and ending, and needn't be the alloy's.", "InGaP₂ is a small ordered cell, which stands for a crystal whose mixed atoms are usually disordered. Its gap and band edges may differ from a random one's by a few tenths of an eV.", "Nothing tests how far the two crystals would react in time, or whether this interface could be grown. Other faces, endings or oxygen contents can give very different values."], "caution": "Some of these results are doubtful; see the notes after them.", "substrate": {"formula": "AgAlSe2", "space_group": "I-42d", "lattice_lengths_A": [5.976, 5.976, 10.875], "face": "(101)", "cells_in_the_ending": 1, "outer_planes_before_relaxing": "Ag, Se at 0.7 Å, Ag at 1.3 Å, Se at 2.2 Å", "on_the_relaxed_bare_face": "each element's outermost atom lies at a depth of 0.0 Å for Se, 0.6 Å for Ag and 2.1 Å for Al", "hse06_gap_eV": 2.31, "r2scan_rvv10_gap_without_spin_orbit_coupling_eV": 1.78, "spin_orbit_coupling_included": true, "bare_ionisation_energy_eV": 6.17, "bare_electron_affinity_eV": 3.85}, "film": {"formula": "InGaP2", "space_group": "P-4m2", "lattice_lengths_A": [3.985, 3.985, 5.709], "face": "(100)", "cells_in_the_ending": 1, "outer_planes_before_relaxing": "InP, GaP at 2.0 Å", "on_the_relaxed_bare_face": "each element's outermost atom lies at a depth of 0.0 Å for P, 0.5 Å for In and 2.0 Å for Ga", "note": "The lattice lengths are the unstrained crystal's, and the bare levels the strained film's.", "hse06_gap_eV": 1.78, "r2scan_rvv10_gap_without_spin_orbit_coupling_eV": 1.39, "spin_orbit_coupling_included": true, "bare_ionisation_energy_eV": 5.56, "bare_electron_affinity_eV": 3.78}, "fit": "3 cells of InGaP₂(100) on 2 of AgAlSe₂(101), with [001] along [010], in 74.2 Å² and 136 atoms; the film is strained by +4.7% and +3.8% in the plane and −2.3% along its normal", "values": {"valence_offset_eV": 0.42, "conduction_offset_eV": -0.11, "work_of_separation_J_per_m2": 0.66, "shortest_distance_across_A": 2.41, "interface_dipole_eV": -0.18, "alignment": "between types I and II, as the two conduction edges are nearly level"}, "standard_errors": {}, "definitions": {"valence_offset_eV": "The film's valence edge less the substrate's.", "conduction_offset_eV": "The film's conduction edge less the substrate's.", "work_of_separation_J_per_m2": "The energy to part the interface into two relaxed slabs, with the film still strained.", "shortest_distance_across_A": "The shortest distance between an atom of the substrate and one of the film.", "interface_dipole_eV": "How far joining raises the film's levels against the substrate's, from where a common vacuum level puts them."}, "search": ["the learned potential PET-MAD, with D3's dispersion, relaxed 64 placings of 4 pairs of endings, and has a work of separation of 0.64 J/m² for this one", "AgAlSe₂ ends, before relaxing and in one cell of its face, in Ag, Se at 0.7 Å, Ag at 1.3 Å, Se at 2.2 Å", "InGaP₂ ends, before relaxing and in one cell of its face, in InP, GaP at 2.0 Å", "InGaP₂'s indices are on its ordered cell's axes, and its (100) is the (110) face of its parent zincblende"], "other_endings": ["in the same DFT with AgAlSe₂ ending in Se, Al at 0.5 Å, Se at 1.1 Å, Al at 1.8 Å and InGaP₂ ending in GaP, InP at 2.0 Å, which ranks 0.03 J/m² behind: valence offset +0.56 eV, conduction offset +0.02 eV, dipole +0.02 eV and work of separation 0.62 J/m², with a bare ionisation energy of 6.39 eV for AgAlSe₂, a bare ionisation energy of 5.86 eV for InGaP₂ and P–Se nearest across (its joined cell's furthest atom, of Se, moved 0.58 Å)", "in the same DFT with InGaP₂ ending in GaP, InP at 2.0 Å, which ranks 0.05 J/m² behind: valence offset +0.59 eV, conduction offset +0.06 eV, dipole +0.29 eV and work of separation 0.61 J/m², with a bare ionisation energy of 5.86 eV for InGaP₂ and P–Ag nearest across (its joined cell's furthest atom, of Ag, moved 1.43 Å; less sure, for a rearranged joined cell)"], "bonding": "shortest distance across 2.41 Å (P–Ag, the film's atom first); contacts within 1.17 times their covalent radii and 0.7 Å of both atoms' shortest: P–Ag 4.0 per nm² at 2.41–2.43 Å, In–Se 2.7 per nm² at 2.72–2.74 Å", "structure": {"cell_A": [[5.976, 0.0, 0.0], [0.0, 12.409, 0.0], [0.0, 0.0, 57.6]], "symbols": "Se Al Se Al Se Ag Se Ag Se Al Se Al Se Ag Se Ag Se Al Se Al Se Ag Se Ag Se Al Se Al Se Ag Se Ag Se Al Se Al Se Ag Se Ag Se Al Se Al Se Ag Se Ag Se Al Se Al Se Ag Se Ag Se Al Se Al Se Ag Se Ag Ga P In P Ga P In P Ga P In P Ga P In P Ga P In P Ga P In P Ga P In P Ga P In P Ga P In P Ga P In P Ga P In P Ga P In P Ga P In P Ga P In P Ga P In P Ga P In P Ga P In P Ga P In P", "substrate_atoms": 64, "positions_from_the_learned_potential_A": [[1.58, 0.53, 7.21], [2.62, 2.25, 8.32], [1.66, 4.37, 8.03], [3.02, 6.14, 8.87], [4.63, 1.89, 9.46], [0.17, 3.98, 10.16], [4.26, 5.69, 10.89], [3.0, 1.4, 11.47], [1.49, 3.41, 12.38], [2.99, 5.21, 12.84], [4.7, 0.92, 13.5], [0.0, 2.83, 14.15], [4.48, 4.64, 14.61], [2.99, 0.45, 15.46], [1.28, 2.36, 16.12], [2.99, 4.27, 16.77], [4.48, 0.08, 17.62], [0.0, 1.89, 18.08], [4.7, 3.8, 18.73], [0.0, 5.71, 19.39], [1.49, 1.31, 19.85], [2.99, 3.33, 20.7], [1.28, 5.24, 21.35], [0.16, 0.8, 22.11], [4.61, 2.87, 22.74], [0.01, 4.74, 23.3], [1.91, 0.48, 24.07], [3.3, 2.4, 24.66], [1.77, 4.28, 24.92], [5.77, 12.15, 25.29], [4.88, 1.91, 26.42], [1.14, 3.08, 27.2], [4.57, 6.73, 7.21], [5.6, 8.46, 8.32], [4.64, 10.57, 8.03], [0.03, 12.35, 8.87], [1.64, 8.09, 9.46], [3.16, 10.18, 10.16], [1.27, 11.9, 10.89], [0.01, 7.61, 11.47], [4.48, 9.61, 12.38], [0.0, 11.42, 12.84], [1.71, 7.12, 13.5], [2.99, 9.04, 14.15], [1.49, 10.84, 14.61], [0.0, 6.65, 15.46], [4.26, 8.56, 16.12], [5.98, 10.47, 16.77], [1.49, 6.29, 17.62], [2.99, 8.09, 18.08], [1.71, 10.0, 18.73], [2.99, 11.91, 19.39], [4.48, 7.52, 19.85], [0.0, 9.53, 20.7], [4.26, 11.44, 21.35], [3.06, 7.1, 22.07], [1.37, 9.05, 22.87], [2.88, 10.88, 23.2], [4.57, 6.45, 24.13], [5.74, 8.45, 24.61], [4.17, 10.2, 25.04], [2.24, 6.04, 26.73], [0.5, 8.29, 26.84], [1.9, 10.46, 26.71], [1.22, 11.08, 49.74], [0.17, 9.01, 50.39], [4.56, 9.02, 48.36], [3.01, 11.08, 48.22], [1.56, 11.09, 46.28], [0.22, 9.02, 46.34], [4.56, 9.01, 44.36], [2.99, 11.08, 44.36], [1.58, 11.07, 42.41], [0.25, 9.0, 42.41], [4.56, 9.01, 40.47], [2.99, 11.08, 40.46], [1.58, 11.07, 38.52], [0.25, 9.0, 38.52], [4.56, 9.01, 36.57], [2.99, 11.08, 36.57], [1.58, 11.07, 34.62], [0.25, 9.0, 34.62], [4.59, 9.03, 32.64], [2.99, 11.08, 32.67], [1.66, 11.06, 30.67], [0.3, 9.02, 30.68], [4.62, 8.99, 28.74], [3.07, 11.06, 28.75], [1.22, 2.81, 49.74], [0.17, 0.74, 50.39], [4.56, 0.74, 48.36], [3.01, 2.81, 48.22], [1.56, 2.81, 46.28], [0.22, 0.74, 46.34], [4.56, 0.74, 44.36], [2.99, 2.81, 44.36], [1.58, 2.8, 42.41], [0.25, 0.73, 42.41], [4.56, 0.74, 40.47], [2.99, 2.81, 40.46], [1.58, 2.8, 38.52], [0.25, 0.73, 38.52], [4.56, 0.74, 36.57], [2.99, 2.81, 36.57], [1.58, 2.8, 34.62], [0.25, 0.73, 34.62], [4.59, 0.7, 32.64], [3.01, 2.78, 32.74], [1.52, 2.78, 30.9], [0.23, 0.72, 30.62], [4.3, 0.83, 28.85], [2.78, 2.84, 28.96], [1.22, 6.95, 49.74], [0.17, 4.88, 50.39], [4.56, 4.88, 48.36], [3.01, 6.95, 48.22], [1.56, 6.95, 46.28], [0.22, 4.88, 46.34], [4.56, 4.88, 44.36], [2.99, 6.95, 44.36], [1.58, 6.94, 42.41], [0.25, 4.87, 42.41], [4.56, 4.88, 40.47], [2.99, 6.95, 40.46], [1.58, 6.94, 38.52], [0.25, 4.87, 38.52], [4.56, 4.88, 36.57], [2.99, 6.95, 36.57], [1.58, 6.94, 34.62], [0.25, 4.87, 34.62], [4.54, 4.89, 32.72], [2.99, 6.96, 32.69], [1.62, 6.98, 30.72], [0.29, 4.87, 30.77], [4.29, 4.81, 29.25], [3.09, 6.93, 28.83]], "relaxed_positions_A": [[1.58, 0.53, 7.21], [2.62, 2.25, 8.32], [1.66, 4.37, 8.03], [3.02, 6.14, 8.87], [4.63, 1.89, 9.46], [0.17, 3.98, 10.16], [4.26, 5.69, 10.89], [3.0, 1.4, 11.47], [1.49, 3.41, 12.38], [2.99, 5.21, 12.84], [4.7, 0.92, 13.5], [0.0, 2.83, 14.15], [4.48, 4.64, 14.61], [2.99, 0.45, 15.46], [1.28, 2.36, 16.12], [2.99, 4.27, 16.77], [4.48, 0.08, 17.62], [0.0, 1.89, 18.08], [4.7, 3.8, 18.73], [0.0, 5.71, 19.39], [1.49, 1.31, 19.85], [2.99, 3.33, 20.7], [1.28, 5.24, 21.35], [0.16, 0.81, 22.11], [4.61, 2.87, 22.75], [0.01, 4.74, 23.3], [1.91, 0.49, 24.07], [3.3, 2.4, 24.68], [1.77, 4.28, 24.92], [5.79, 12.12, 25.31], [4.9, 1.9, 26.42], [1.15, 3.09, 27.2], [4.57, 6.73, 7.21], [5.6, 8.46, 8.32], [4.64, 10.57, 8.03], [0.03, 12.35, 8.87], [1.64, 8.09, 9.46], [3.16, 10.18, 10.16], [1.27, 11.9, 10.89], [0.01, 7.61, 11.47], [4.48, 9.61, 12.38], [0.0, 11.42, 12.84], [1.71, 7.12, 13.5], [2.99, 9.04, 14.15], [1.49, 10.84, 14.61], [0.0, 6.65, 15.46], [4.26, 8.56, 16.12], [5.98, 10.47, 16.77], [1.49, 6.29, 17.62], [2.99, 8.09, 18.08], [1.71, 10.0, 18.73], [2.99, 11.91, 19.39], [4.48, 7.52, 19.85], [0.0, 9.53, 20.7], [4.26, 11.44, 21.35], [3.07, 7.09, 22.08], [1.37, 9.05, 22.87], [2.88, 10.89, 23.21], [4.58, 6.46, 24.14], [5.75, 8.47, 24.61], [4.16, 10.2, 25.05], [2.18, 6.06, 26.75], [0.49, 8.3, 26.85], [1.89, 10.46, 26.72], [1.22, 11.09, 49.75], [0.18, 9.02, 50.4], [4.57, 9.02, 48.37], [3.02, 11.09, 48.23], [1.57, 11.09, 46.29], [0.22, 9.02, 46.35], [4.56, 9.02, 44.37], [2.99, 11.09, 44.37], [1.59, 11.08, 42.42], [0.25, 9.01, 42.42], [4.56, 9.02, 40.48], [2.99, 11.09, 40.48], [1.59, 11.08, 38.53], [0.25, 9.01, 38.53], [4.56, 9.02, 36.58], [2.99, 11.09, 36.58], [1.59, 11.08, 34.63], [0.25, 9.01, 34.63], [4.59, 9.02, 32.64], [2.99, 11.07, 32.68], [1.65, 11.06, 30.67], [0.3, 9.02, 30.68], [4.61, 8.98, 28.74], [3.06, 11.06, 28.76], [1.22, 2.81, 49.75], [0.18, 0.74, 50.4], [4.57, 0.75, 48.37], [3.02, 2.82, 48.23], [1.57, 2.82, 46.29], [0.22, 0.75, 46.35], [4.56, 0.74, 44.37], [2.99, 2.81, 44.37], [1.59, 2.8, 42.42], [0.25, 0.73, 42.42], [4.56, 0.74, 40.48], [2.99, 2.81, 40.48], [1.59, 2.8, 38.53], [0.25, 0.73, 38.53], [4.56, 0.74, 36.58], [2.99, 2.81, 36.58], [1.59, 2.8, 34.63], [0.25, 0.73, 34.63], [4.59, 0.7, 32.65], [3.02, 2.78, 32.75], [1.52, 2.77, 30.91], [0.23, 0.72, 30.63], [4.31, 0.83, 28.85], [2.77, 2.83, 28.97], [1.22, 6.95, 49.75], [0.18, 4.88, 50.4], [4.57, 4.88, 48.37], [3.02, 6.95, 48.23], [1.57, 6.95, 46.29], [0.22, 4.88, 46.35], [4.56, 4.88, 44.37], [2.99, 6.95, 44.37], [1.59, 6.94, 42.42], [0.25, 4.87, 42.42], [4.56, 4.88, 40.48], [2.99, 6.95, 40.48], [1.59, 6.94, 38.53], [0.25, 4.87, 38.53], [4.56, 4.88, 36.58], [2.99, 6.95, 36.58], [1.59, 6.94, 34.63], [0.25, 4.87, 34.63], [4.54, 4.9, 32.72], [2.99, 6.96, 32.69], [1.63, 6.97, 30.71], [0.3, 4.87, 30.78], [4.31, 4.79, 29.25], [3.1, 6.91, 28.83]], "largest_force_eV_per_A": 0.034}, "notes_on_the_results": {"warnings": ["The joined cell has rearranged, moving an atom of Ag in AgAlSe₂ by 1.4 Å, and another search could end elsewhere."]}, "run_times": ["structure search with the learned potential PET-MAD and D3 (136 atoms): 246 s on 16 vCPUs (Intel Xeon).", "r²SCAN+rVV10 potentials and edges of a bulk crystal in our DFT code, 2 runs (4 to 8 atoms): 5 to 6 s each on 16 vCPUs (AMD EPYC).", "HSE06 band edges of a bulk crystal in our DFT code, 2 runs (4 to 8 atoms): 8 to 9 s each on 16 vCPUs (AMD EPYC).", "r²SCAN+rVV10 relaxation of a slab in our DFT code, 7 runs (64 to 136 atoms): 63 to 370 s each on 16 vCPUs (AMD EPYC, Intel Xeon).", "r²SCAN+rVV10 single point of a slab in our DFT code, 7 runs (64 to 136 atoms): 42 to 200 s each on 16 vCPUs (AMD EPYC, Intel Xeon)."]}